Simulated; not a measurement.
{"material": "Pbca HfO₂(010) on C2/c BiVO₄(010)", "family": "junctions of semiconductors and insulators", "design": {"substrate": "BiVO4", "film": "HfO2 Pbca", "fit": 1}, "method": "One abrupt interface between two stoichiometric slabs in vacuum, at 0 K, with the film strained to the substrate. Indices are on the axes of each space group's standard setting. Each crystal was relaxed beforehand in r²SCAN+rVV10 in VASP. The learned potential PET-MAD ranked its faces and endings, and with D3 chose the arrangement, and but for magnetic metals and some other magnets set the film's thinning and inner displacements and each slab's far face, which DFT holds as they are. r²SCAN+rVV10 in our DFT code (PAW, 480 eV, dipole correction) relaxed up to 6 Å on each side of the interface, and the same atoms of each slab alone, for up to three pairs of endings. The values are those of the pair with the highest work of separation less the cost of its two cuts, which is the potential's less what the bare slabs gain in DFT. Band edges are those of the unstrained bulk crystals in HSE06, plus any spin–orbit shift from r²SCAN in VASP, lined up by the atoms' potentials in each slab's middle, and followed to the interface along any field there.", "check_against_measurements": {"summary": "The valence offsets were compared with published measurements on 103 pairs, whatever face was measured, and the conduction offsets on 40, many of them derived from measured gaps. They were 0.91 and 0.93 eV off (root mean square). Half of the valence offsets were within 0.38 eV, but 19 missed by over 1 eV, and the worst by 3.9 eV. Sorted afterwards, those with a face that is said to be made neutral by a partly filled plane, or with a warning of a field, did no better than predicting no change, and those with a gap of over 6 eV were about 1.2 eV off. The work and the dipole are unchecked. About a fifth of the library was added after this comparison: most of its magnets, ordered alloys and semimetals, every crystal of over 24 atoms, and those with Pr, Nd or a noble gas.", "properties": {"valence offset": {"bar": "missed, with a mean error in a change of 0.92 eV, against a bar of 0.35 and 1.76 for predicting no change", "least_change_taken_as_resolved": "0.95 eV"}, "conduction offset": {"bar": "missed, with a mean error in a change of 0.70 eV, against a bar of 0.35 and 1.42 for predicting no change", "least_change_taken_as_resolved": "0.95 eV"}}}, "warnings": ["Nothing tests how far the two crystals would react in time, or whether this interface could be grown. Other faces, endings or oxygen contents can give very different values."], "caution": "Some of these results are doubtful; see the notes after them.", "substrate": {"formula": "BiVO4", "space_group": "C2/c", "lattice_lengths_A": [7.231, 11.564, 5.11], "face": "(010)", "cells_in_the_ending": 1, "outer_planes_before_relaxing": "O₂, BiV at 0.9 Å, O₂ at 1.8 Å, O₂ at 2.9 Å", "on_the_relaxed_bare_face": "each element's outermost atom lies at a depth of 0.0 Å for O, 1.0 Å for V and 1.0 Å for Bi", "hse06_gap_eV": 3.14, "r2scan_rvv10_gap_without_spin_orbit_coupling_eV": 2.34, "spin_orbit_coupling_included": true, "bare_ionisation_energy_eV": 7.93, "bare_electron_affinity_eV": 4.79}, "film": {"formula": "HfO2", "space_group": "Pbca", "lattice_lengths_A": [5.037, 9.968, 5.214], "face": "(010)", "cells_in_the_ending": 1, "outer_planes_before_relaxing": "O₂, Hf₂ at 0.9 Å, O₂ at 1.8 Å, O₂ at 2.3 Å", "on_the_relaxed_bare_face": "each element's outermost atom lies at a depth of 0.0 Å for O and 1.0 Å for Hf", "note": "The lattice lengths are the unstrained crystal's, and the bare levels the strained film's.", "hse06_gap_eV": 6.01, "r2scan_rvv10_gap_without_spin_orbit_coupling_eV": 4.88, "spin_orbit_coupling_included": true, "bare_ionisation_energy_eV": 8.76, "bare_electron_affinity_eV": 2.75}, "fit": "1 cell of HfO₂(010) on 1 of BiVO₄(010), with [100] along [001], in 26.2 Å² and 96 atoms; the film is strained by +1.5% and −1.8% in the plane and +0.3% along its normal", "values": {"valence_offset_eV": -1.09, "conduction_offset_eV": 1.78, "work_of_separation_J_per_m2": 2.43, "shortest_distance_across_A": 2.13, "interface_dipole_eV": -0.26, "alignment": "straddling (type I), with the lower conduction edge in BiVO₄ and the higher valence edge in BiVO₄"}, "standard_errors": {}, "definitions": {"valence_offset_eV": "The film's valence edge less the substrate's.", "conduction_offset_eV": "The film's conduction edge less the substrate's.", "work_of_separation_J_per_m2": "The energy to part the interface into two relaxed slabs, with the film still strained.", "shortest_distance_across_A": "The shortest distance between an atom of the substrate and one of the film.", "interface_dipole_eV": "How far joining raises the film's levels against the substrate's, from where a common vacuum level puts them."}, "search": ["the learned potential PET-MAD, with D3's dispersion, relaxed 32 placings of 2 pairs of endings, and has a work of separation of 2.38 J/m² for this one", "BiVO₄ ends, before relaxing and in one cell of its face, in O₂, BiV at 0.9 Å, O₂ at 1.8 Å, O₂ at 2.9 Å", "HfO₂ ends, before relaxing and in one cell of its face, in O₂, Hf₂ at 0.9 Å, O₂ at 1.8 Å, O₂ at 2.3 Å"], "other_endings": ["in the same DFT with BiVO₄ ending in another arrangement of the same planes, which ranks 0.34 J/m² behind: valence offset −0.80 eV, conduction offset +2.07 eV, dipole +0.04 eV and work of separation 2.08 J/m², with a bare ionisation energy of 7.91 eV for BiVO₄ and Hf–O nearest across (its joined cell's furthest atom, of O, moved 0.78 Å)"], "bonding": "shortest distance across 2.13 Å (Hf–O, the film's atom first); contacts within 1.17 times their covalent radii and 0.7 Å of both atoms' shortest: Hf–O 7.6 per nm² at 2.13–2.15 Å, O–Bi 7.6 per nm² at 2.29–2.36 Å", "structure": {"cell_A": [[5.11, 0.0, 0.0], [0.002, 5.118, 0.0], [0.0, 0.0, 56.0]], "symbols": "O O V Bi O O O O Bi V O O O O V Bi O O O O Bi V O O O O V Bi O O O O Bi V O O O O V Bi O O O O Bi V O O O O Hf Hf O O O O Hf Hf O O O O Hf Hf O O O O Hf Hf O O O O Hf Hf O O O O Hf Hf O O O O Hf Hf O O O O Hf Hf O O", "substrate_atoms": 48, "positions_from_the_learned_potential_A": [[2.41, 1.82, 6.84], [0.12, 3.33, 6.87], [1.27, 2.56, 7.8], [3.84, 5.1, 7.83], [0.45, 1.23, 8.69], [2.11, 3.87, 8.7], [4.59, 3.86, 9.64], [3.07, 1.26, 9.64], [1.28, 0.0, 10.55], [3.83, 2.56, 10.54], [2.6, 3.25, 11.49], [5.07, 1.87, 11.48], [5.11, 4.39, 12.57], [2.56, 0.72, 12.57], [3.83, 5.12, 13.49], [1.28, 2.56, 13.5], [3.12, 3.85, 14.41], [4.55, 1.27, 14.41], [1.99, 1.27, 15.48], [0.57, 3.85, 15.48], [3.83, 2.56, 16.4], [1.28, 0.0, 16.4], [0.0, 0.72, 17.32], [2.56, 4.39, 17.32], [2.56, 1.84, 18.36], [0.0, 3.28, 18.36], [1.28, 2.56, 19.27], [3.83, 5.12, 19.28], [0.57, 1.29, 20.19], [1.99, 3.83, 20.19], [4.55, 3.83, 21.26], [3.12, 1.29, 21.26], [1.28, 0.0, 22.18], [3.83, 2.56, 22.18], [2.56, 3.28, 23.1], [5.11, 1.84, 23.1], [5.11, 4.38, 24.14], [2.56, 0.72, 24.13], [3.83, 0.01, 25.05], [1.27, 2.57, 25.04], [3.1, 3.91, 25.99], [4.53, 1.3, 25.96], [1.95, 1.3, 27.12], [0.56, 3.93, 26.95], [3.83, 2.6, 27.98], [1.23, 5.11, 27.96], [5.01, 0.53, 28.92], [2.4, 4.28, 28.95], [2.79, 4.41, 49.16], [0.23, 0.21, 49.15], [1.85, 0.69, 48.13], [4.4, 3.91, 48.13], [0.63, 2.4, 47.32], [3.18, 2.21, 47.32], [0.7, 4.85, 46.7], [3.25, 4.87, 46.71], [4.5, 1.25, 45.86], [1.95, 3.36, 45.86], [3.83, 2.94, 44.91], [1.28, 1.67, 44.91], [1.3, 4.22, 44.1], [3.86, 0.39, 44.11], [1.97, 0.84, 43.16], [4.52, 3.76, 43.16], [3.21, 2.36, 42.24], [0.65, 2.25, 42.24], [3.23, 4.81, 41.77], [0.67, 4.92, 41.77], [4.47, 1.21, 40.85], [1.91, 3.4, 40.85], [0.01, 2.95, 39.91], [2.57, 1.66, 39.91], [2.57, 4.22, 39.1], [0.01, 0.39, 39.1], [1.91, 0.84, 38.16], [4.47, 3.76, 38.16], [0.67, 2.36, 37.24], [3.23, 2.25, 37.24], [0.65, 4.8, 36.77], [3.21, 4.92, 36.77], [4.52, 1.21, 35.85], [1.96, 3.4, 35.85], [3.85, 2.94, 34.9], [1.3, 1.66, 34.9], [1.29, 4.22, 34.1], [3.85, 0.38, 34.1], [1.97, 0.83, 33.15], [4.52, 3.77, 33.14], [3.23, 2.33, 32.25], [0.69, 2.27, 32.24], [3.21, 4.8, 31.73], [0.67, 4.94, 31.75], [4.47, 1.25, 30.87], [1.89, 3.36, 30.81], [0.07, 2.94, 29.9], [2.74, 1.79, 29.83]], "relaxed_positions_A": [[2.41, 1.82, 6.84], [0.12, 3.33, 6.87], [1.27, 2.56, 7.8], [3.84, 5.1, 7.83], [0.45, 1.23, 8.69], [2.11, 3.87, 8.7], [4.59, 3.86, 9.64], [3.07, 1.26, 9.64], [1.28, 0.0, 10.55], [3.83, 2.56, 10.54], [2.6, 3.25, 11.49], [5.07, 1.87, 11.48], [5.11, 4.39, 12.57], [2.56, 0.72, 12.57], [3.83, 5.12, 13.49], [1.28, 2.56, 13.5], [3.12, 3.85, 14.41], [4.55, 1.27, 14.41], [1.99, 1.27, 15.48], [0.57, 3.85, 15.48], [3.83, 2.56, 16.4], [1.28, 0.0, 16.4], [0.0, 0.72, 17.32], [2.56, 4.39, 17.32], [2.56, 1.84, 18.36], [0.0, 3.28, 18.36], [1.28, 2.56, 19.27], [3.83, 5.12, 19.28], [0.57, 1.29, 20.19], [1.99, 3.83, 20.19], [4.55, 3.83, 21.26], [3.12, 1.29, 21.26], [1.28, 0.0, 22.18], [3.83, 2.56, 22.18], [2.56, 3.28, 23.1], [5.11, 1.84, 23.1], [5.12, 4.38, 24.13], [2.56, 0.73, 24.12], [3.84, 0.02, 25.04], [1.27, 2.58, 25.04], [3.1, 3.92, 25.98], [4.52, 1.3, 25.95], [1.93, 1.3, 27.13], [0.58, 3.93, 26.96], [3.84, 2.6, 28.0], [1.23, 5.11, 27.97], [5.0, 0.53, 28.93], [2.4, 4.29, 28.98], [2.78, 4.4, 49.16], [0.22, 0.2, 49.15], [1.84, 0.69, 48.13], [4.4, 3.91, 48.13], [0.62, 2.39, 47.32], [3.18, 2.2, 47.32], [0.69, 4.85, 46.71], [3.25, 4.87, 46.71], [4.5, 1.25, 45.86], [1.94, 3.35, 45.86], [3.83, 2.93, 44.91], [1.27, 1.66, 44.91], [1.3, 4.21, 44.11], [3.85, 0.39, 44.11], [1.96, 0.84, 43.16], [4.52, 3.76, 43.16], [3.2, 2.36, 42.24], [0.64, 2.24, 42.24], [3.22, 4.8, 41.77], [0.67, 4.91, 41.77], [4.46, 1.2, 40.85], [1.9, 3.4, 40.85], [0.0, 2.95, 39.91], [2.56, 1.65, 39.91], [2.56, 4.21, 39.1], [0.0, 0.39, 39.1], [1.9, 0.84, 38.16], [4.46, 3.76, 38.16], [0.66, 2.35, 37.24], [3.22, 2.24, 37.24], [0.64, 4.8, 36.77], [3.2, 4.92, 36.77], [4.51, 1.2, 35.85], [1.96, 3.4, 35.85], [3.86, 2.94, 34.9], [1.3, 1.65, 34.91], [1.3, 4.21, 34.1], [3.85, 0.38, 34.1], [1.96, 0.83, 33.16], [4.51, 3.76, 33.15], [3.22, 2.33, 32.26], [0.68, 2.26, 32.25], [3.21, 4.79, 31.74], [0.67, 4.94, 31.76], [4.47, 1.24, 30.88], [1.88, 3.36, 30.82], [0.06, 2.93, 29.92], [2.74, 1.79, 29.84]], "largest_force_eV_per_A": 0.068}, "notes_on_the_results": {"known_limit": "Our DFT code often warns that a k-mesh, which is shifted off Γ, lacks the crystal's symmetry. For 107 bulk crystals with that warning, the HSE06 gaps were within 0.1 eV of VASP's. Its effect on the slabs is untested. C2/c BiVO₄'s gap here, which adds spin–orbit shifts from r²SCAN in VASP to HSE06's edges at a set of k-points, is probably wider than HSE06's own. "}, "run_times": ["structure search with the learned potential PET-MAD and D3 (96 atoms): 265 s on 16 vCPUs (AMD EPYC).", "r²SCAN+rVV10 potentials and edges of a bulk crystal in our DFT code, 2 runs (12 to 24 atoms): 7 to 12 s each on 16 vCPUs (AMD EPYC, Intel Xeon).", "HSE06 band edges of a bulk crystal in our DFT code (12 atoms): 14 s on 16 vCPUs (AMD EPYC).", "HSE06 band edges of a bulk crystal in our DFT code (24 atoms): 25 s on 60 vCPUs (AMD EPYC).", "r²SCAN+rVV10 relaxation of a slab in our DFT code, 5 runs (48 to 96 atoms): 56 to 387 s each on 16 vCPUs (AMD EPYC).", "r²SCAN+rVV10 single point of a slab in our DFT code, 5 runs (48 to 96 atoms): 14 to 115 s each on 16 vCPUs (AMD EPYC, Intel Xeon)."]}